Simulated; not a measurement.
{"formula": "Sn3O4", "space_group": "Pbam", "property": "Bader charges", "method": {"name": "r²SCAN, with Bader's analysis of the density", "program": "our DFT code", "known_error": "In our tests on over 100 crystals, our DFT code's and VASP's mean charges of an element differed by 0.01 e in the median, and by about 0.3 e at most, in perchlorates, where our DFT code's match a calculation with all the electrons."}, "notes": ["Sites are numbered by element in the order of the structure's list, and are given only where an element's atoms differ by 0.05 e or more.", "A Bader charge is not an oxidation state: in a salt it's usually smaller, and in an alloy it also counts how the atoms share the space.", "Our own script averages the atoms' charges, and gives any maximum of the density on a bond between two like atoms of a non-metal or metalloid to those atoms.", "The values leave out spin–orbit coupling.", "The remaining notes are on the crystal's structure and ground state.", "The gap in r²SCAN is typically 20 to 30% too narrow, by our tests."], "caution": "The crystal's structure or ground state is in some doubt; see the notes after the results.", "structure": {"cell": {"a": 7.695, "b": 9.302, "c": 3.234}, "sites": [["Sn", "2a", 0, 0, 0], ["Sn", "4h", 0.1054, 0.3164, 0.5], ["O", "4g", 0.1682, 0.1726, 0], ["O", "4h", 0.1219, 0.8959, 0.5]], "relaxed_in": "r²SCAN", "starting_structure": "a guess, made by putting other elements into another crystal's structure, and relaxing or resizing it with learned potentials"}, "values": {"mean_charges_e": {"Sn": 1.75, "O": -1.31}, "charges_of_unlike_sites_e": {"Sn1": 2.53, "Sn2": 1.36}, "mean_basin_volumes_Å3": {"Sn": 19.2, "O": 14.6}}, "ground_state": {"method": "r²SCAN", "program": "our DFT code", "energy_above_hull_meV_per_atom": 118, "magnetic_order": "none"}, "notes_on_the_results": {"notes": ["The remaining notes are on the crystal's structure and ground state.", "Another structure of this formula, one built by analogy with a form of Pb₃O₄, in space group P4_2/mbc, lies 81 meV per atom below the crystal."]}, "run_times": {"this_property": ["Our DFT code, r²SCAN single point with Bader charges (14 atoms, 162 k-points): 21 s on 4 vCPUs (AMD EPYC)."]}}